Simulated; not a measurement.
{"material": "Pbca HfO₂(010) on Cmcm Gd₃NbO₇(010)", "family": "junctions of semiconductors and insulators", "design": {"substrate": "Gd3NbO7", "film": "HfO2 Pbca", "fit": 1}, "method": "One abrupt interface between two stoichiometric slabs in vacuum, at 0 K, with the film strained to the substrate. Indices are on the axes of each space group's standard setting. Each crystal was relaxed beforehand in r²SCAN+rVV10 in VASP. The learned potential PET-MAD ranked its faces and endings, and with D3 chose the arrangement, and but for magnetic metals and some other magnets set the film's thinning and inner displacements and each slab's far face, which DFT holds as they are. r²SCAN+rVV10 in our DFT code (PAW, 480 eV, dipole correction) relaxed up to 6 Å on each side of the interface, and the same atoms of each slab alone, for up to three pairs of endings. The values are those of the pair with the highest work of separation less the cost of its two cuts, which is the potential's less what the bare slabs gain in DFT. Band edges are those of the unstrained bulk crystals in HSE06, plus any spin–orbit shift from r²SCAN in VASP, lined up by the atoms' potentials in each slab's middle, and followed to the interface along any field there.", "check_against_measurements": {"summary": "The valence offsets were compared with published measurements on 103 pairs, whatever face was measured, and the conduction offsets on 40, many of them derived from measured gaps. They were 0.91 and 0.93 eV off (root mean square). Half of the valence offsets were within 0.38 eV, but 19 missed by over 1 eV, and the worst by 3.9 eV. Sorted afterwards, those with a face that is said to be made neutral by a partly filled plane, or with a warning of a field, did no better than predicting no change, and those with a gap of over 6 eV were about 1.2 eV off. The work and the dipole are unchecked. About a fifth of the library was added after this comparison: most of its magnets, ordered alloys and semimetals, every crystal of over 24 atoms, and those with Pr, Nd or a noble gas.", "properties": {"valence offset": {"bar": "missed, with a mean error in a change of 0.92 eV, against a bar of 0.35 and 1.76 for predicting no change", "least_change_taken_as_resolved": "0.95 eV"}, "conduction offset": {"bar": "missed, with a mean error in a change of 0.70 eV, against a bar of 0.35 and 1.42 for predicting no change", "least_change_taken_as_resolved": "0.95 eV"}}}, "known_limit": "Where our DFT code holds a lanthanide's 4f shell in the core, it uses pslibrary's PAW files with an added f projector. That projector was set by agreement with VASP, so a repeat in VASP isn't wholly independent.", "warnings": ["The 4f electrons of Gd are held in the core, as for a trivalent atom, by pslibrary's PAW files with an added f projector that was set by agreement with VASP.", "Nothing tests how far the two crystals would react in time, or whether this interface could be grown. Other faces, endings or oxygen contents can give very different values."], "caution": "Some of these results are doubtful; see the notes after them.", "substrate": {"formula": "Gd3NbO7", "space_group": "Cmcm", "lattice_lengths_A": [7.429, 10.543, 7.512], "face": "(010)", "cells_in_the_ending": 1, "outer_planes_before_relaxing": "O, Gd₂ at 1.4 Å, O₅ at 2.5 Å (the cut goes through a plane of O₆, and leaves it partly filled, with O)", "on_the_relaxed_bare_face": "each element's outermost atom lies at a depth of 0.0 Å for O, 1.3 Å for Gd and 3.6 Å for Nb", "hse06_gap_eV": 4.26, "r2scan_rvv10_gap_without_spin_orbit_coupling_eV": 3.24, "spin_orbit_coupling_included": true, "bare_ionisation_energy_eV": 6.91, "bare_electron_affinity_eV": 2.65}, "film": {"formula": "HfO2", "space_group": "Pbca", "lattice_lengths_A": [5.037, 9.968, 5.214], "face": "(010)", "cells_in_the_ending": 1, "outer_planes_before_relaxing": "O₂, Hf₂ at 0.9 Å, O₂ at 1.8 Å, O₂ at 2.3 Å", "on_the_relaxed_bare_face": "each element's outermost atom lies at a depth of 0.0 Å for O and 1.0 Å for Hf", "note": "The lattice lengths are the unstrained crystal's, and the bare levels the strained film's.", "hse06_gap_eV": 6.01, "r2scan_rvv10_gap_without_spin_orbit_coupling_eV": 4.88, "spin_orbit_coupling_included": true, "bare_ionisation_energy_eV": 8.97, "bare_electron_affinity_eV": 2.96}, "fit": "2 cells of HfO₂(010) on 1 of Gd₃NbO₇(010), with [101] along [100], in 55.8 Å² and 184 atoms; the film is strained by +5.0% and +1.2% in the plane and −2.4% along its normal", "values": {"valence_offset_eV": -2.3, "conduction_offset_eV": -0.55, "work_of_separation_J_per_m2": 1.73, "shortest_distance_across_A": 1.94, "interface_dipole_eV": -0.25, "alignment": "staggered (type II), with the lower conduction edge in HfO₂ and the higher valence edge in Gd₃NbO₇"}, "standard_errors": {}, "definitions": {"valence_offset_eV": "The film's valence edge less the substrate's.", "conduction_offset_eV": "The film's conduction edge less the substrate's.", "work_of_separation_J_per_m2": "The energy to part the interface into two relaxed slabs, with the film still strained.", "shortest_distance_across_A": "The shortest distance between an atom of the substrate and one of the film.", "interface_dipole_eV": "How far joining raises the film's levels against the substrate's, from where a common vacuum level puts them."}, "search": ["the learned potential PET-MAD, with D3's dispersion, relaxed 32 placings, and has a work of separation of 1.80 J/m² for this one", "Gd₃NbO₇ ends, before relaxing and in one cell of its face, in O, Gd₂ at 1.4 Å, O₅ at 2.5 Å (the cut goes through a plane of O₆, and leaves it partly filled, with O)", "HfO₂ ends, before relaxing and in one cell of its face, in O₂, Hf₂ at 0.9 Å, O₂ at 1.8 Å, O₂ at 2.3 Å", "the potential has no spin, and was given Y in place of Gd"], "other_endings": [], "bonding": "shortest distance across 1.94 Å (Hf–O, the film's atom first); contacts within 1.17 times their covalent radii and 0.7 Å of both atoms' shortest: Hf–O 1.8 per nm² at 1.94 Å, O–Gd 7.2 per nm² at 2.40–2.72 Å", "structure": {"cell_A": [[7.429, 0.0, 0.0], [0.0, 7.512, 0.0], [0.0, 0.0, 56.0]], "symbols": "O Gd Gd O O O O O O Gd Gd Nb Nb O O O O O O O Gd Gd Gd Gd O O O O O O O Gd Gd Nb Nb O O O O O O O Gd Gd Gd Gd O O O O O O O Gd Gd Nb Nb O O O O O O O Gd Gd Gd Gd O O O O O O O Gd Gd Nb Nb O O O O O O Gd Gd O O O Hf Hf O O O O Hf Hf O O O O Hf Hf O O O O Hf Hf O O O O Hf Hf O O O O Hf Hf O O O O Hf Hf O O O O Hf Hf O O O O Hf Hf O O O O Hf Hf O O O O Hf Hf O O O O Hf Hf O O O O Hf Hf O O O O Hf Hf O O O O Hf Hf O O O O Hf Hf O O", "substrate_atoms": 88, "positions_from_the_learned_potential_A": [[7.34, 5.63, 6.9], [5.76, 5.65, 8.22], [1.55, 5.61, 8.16], [3.64, 5.62, 8.92], [5.79, 0.14, 9.25], [5.8, 3.64, 9.21], [1.54, 0.11, 9.15], [1.53, 3.6, 9.17], [7.4, 5.63, 9.8], [3.73, 3.89, 10.47], [3.46, 7.41, 10.43], [7.41, 3.69, 10.34], [7.36, 0.06, 10.35], [7.43, 1.88, 11.11], [1.55, 7.33, 11.71], [1.43, 4.0, 11.74], [6.2, 7.24, 11.86], [5.97, 3.97, 11.77], [3.72, 1.88, 11.52], [3.73, 5.66, 11.78], [1.72, 1.89, 12.82], [5.71, 1.87, 12.82], [1.94, 5.66, 13.17], [5.48, 5.61, 13.2], [0.0, 1.88, 14.19], [0.0, 5.63, 14.26], [2.26, 0.24, 14.32], [2.26, 3.52, 14.32], [5.17, 0.24, 14.32], [5.17, 3.52, 14.32], [3.71, 5.63, 14.93], [0.0, 3.76, 15.63], [0.0, 0.0, 15.63], [3.71, 3.76, 15.63], [3.71, 0.0, 15.63], [3.71, 1.88, 16.32], [5.17, 7.27, 16.93], [5.17, 3.99, 16.93], [2.26, 7.27, 16.93], [2.26, 3.99, 16.93], [0.0, 1.88, 16.99], [0.0, 5.63, 17.06], [5.44, 1.88, 18.07], [1.99, 1.88, 18.07], [5.7, 5.63, 18.45], [1.72, 5.63, 18.45], [3.71, 1.88, 19.46], [3.71, 5.63, 19.53], [5.97, 0.24, 19.59], [5.97, 3.52, 19.59], [1.46, 0.24, 19.59], [1.46, 3.52, 19.59], [0.0, 5.63, 20.2], [3.71, 3.76, 20.9], [3.71, 0.0, 20.9], [0.0, 3.76, 20.9], [0.0, 0.0, 20.9], [0.0, 1.88, 21.59], [1.46, 7.27, 22.2], [1.46, 3.99, 22.2], [5.97, 7.27, 22.2], [5.97, 3.99, 22.2], [3.71, 1.88, 22.26], [3.71, 5.63, 22.33], [1.8, 1.86, 23.36], [5.65, 1.91, 23.33], [2.02, 5.6, 23.76], [5.41, 5.66, 23.72], [0.01, 1.98, 24.61], [0.0, 5.61, 24.91], [2.18, 0.2, 24.96], [2.59, 3.47, 24.62], [5.21, 0.24, 24.75], [5.26, 3.59, 24.81], [3.72, 5.66, 25.49], [7.17, 3.66, 26.06], [7.2, 0.16, 25.85], [3.73, 3.78, 26.21], [3.61, 7.44, 26.37], [3.7, 1.87, 26.79], [5.34, 7.33, 27.28], [5.32, 3.78, 27.38], [2.41, 7.4, 27.78], [2.06, 3.92, 27.17], [7.42, 1.82, 27.34], [5.52, 1.64, 28.47], [1.89, 2.11, 28.42], [3.77, 2.3, 29.65], [5.96, 3.46, 49.09], [7.35, 5.8, 49.1], [5.81, 5.12, 48.06], [1.58, 5.66, 48.05], [5.45, 7.32, 47.31], [0.02, 1.54, 47.32], [7.35, 5.3, 46.65], [5.45, 3.45, 46.65], [7.16, 7.39, 45.88], [3.81, 7.03, 45.88], [6.44, 1.57, 44.95], [5.49, 6.29, 44.94], [7.33, 4.37, 44.14], [0.82, 7.19, 44.14], [5.62, 5.17, 43.22], [1.62, 5.46, 43.22], [3.59, 5.39, 42.35], [5.56, 7.17, 42.35], [1.83, 7.16, 41.87], [7.3, 5.39, 41.87], [7.24, 7.39, 41.0], [3.81, 7.09, 41.0], [5.52, 0.66, 40.07], [4.58, 5.37, 40.07], [6.44, 3.49, 39.28], [7.38, 6.3, 39.28], [5.67, 5.22, 38.36], [1.67, 5.51, 38.36], [5.44, 7.26, 37.49], [7.4, 1.53, 37.49], [7.41, 5.29, 37.01], [5.45, 3.51, 37.01], [7.19, 7.34, 36.14], [3.76, 7.05, 36.14], [6.42, 1.55, 35.2], [5.48, 6.25, 35.2], [7.34, 4.39, 34.38], [0.88, 7.2, 34.37], [5.6, 5.16, 33.48], [1.62, 5.48, 33.48], [3.61, 5.43, 32.72], [5.51, 7.21, 32.66], [1.8, 7.19, 31.91], [7.27, 5.41, 32.0], [7.13, 7.5, 31.34], [3.87, 6.97, 31.27], [5.5, 0.03, 30.18], [3.88, 5.36, 30.2], [2.24, 7.21, 49.09], [3.64, 2.04, 49.1], [2.1, 1.36, 48.06], [5.29, 1.91, 48.05], [1.74, 3.56, 47.31], [3.74, 5.3, 47.32], [3.63, 1.54, 46.65], [1.74, 7.21, 46.65], [3.45, 3.63, 45.88], [0.09, 3.27, 45.88], [2.73, 5.33, 44.95], [1.77, 2.53, 44.94], [3.62, 0.61, 44.14], [4.54, 3.43, 44.14], [1.9, 1.42, 43.22], [5.33, 1.71, 43.22], [7.31, 1.64, 42.35], [1.84, 3.42, 42.35], [5.55, 3.41, 41.87], [3.58, 1.63, 41.87], [3.53, 3.63, 41.0], [0.1, 3.34, 41.0], [1.8, 4.42, 40.07], [0.87, 1.61, 40.07], [2.73, 7.25, 39.28], [3.66, 2.54, 39.28], [1.95, 1.46, 38.36], [5.38, 1.75, 38.36], [1.73, 3.51, 37.49], [3.69, 5.29, 37.49], [3.7, 1.54, 37.01], [1.73, 7.27, 37.01], [3.47, 3.59, 36.14], [0.04, 3.29, 36.14], [2.67, 5.3, 35.21], [1.77, 2.53, 35.18], [3.63, 0.65, 34.46], [4.59, 3.47, 34.42], [1.94, 1.4, 33.5], [5.27, 1.76, 33.49], [7.32, 1.59, 32.66], [1.79, 3.45, 32.61], [5.53, 3.41, 32.02], [3.56, 1.63, 32.21], [3.4, 3.63, 31.03], [0.14, 3.3, 31.38], [1.56, 3.78, 30.09], [0.07, 1.65, 30.12]], "relaxed_positions_A": [[7.34, 5.63, 6.9], [5.76, 5.65, 8.22], [1.55, 5.61, 8.16], [3.64, 5.62, 8.92], [5.79, 0.14, 9.25], [5.8, 3.64, 9.21], [1.54, 0.11, 9.15], [1.53, 3.6, 9.17], [7.4, 5.63, 9.8], [3.73, 3.89, 10.47], [3.46, 7.41, 10.43], [7.41, 3.69, 10.34], [7.36, 0.06, 10.35], [7.43, 1.88, 11.11], [1.55, 7.33, 11.71], [1.43, 4.0, 11.74], [6.2, 7.24, 11.86], [5.97, 3.97, 11.77], [3.72, 1.88, 11.52], [3.73, 5.66, 11.78], [1.72, 1.89, 12.82], [5.71, 1.87, 12.82], [1.94, 5.66, 13.17], [5.48, 5.61, 13.2], [0.0, 1.88, 14.19], [0.0, 5.63, 14.26], [2.26, 0.24, 14.32], [2.26, 3.52, 14.32], [5.17, 0.24, 14.32], [5.17, 3.52, 14.32], [3.71, 5.63, 14.93], [0.0, 3.76, 15.63], [0.0, 0.0, 15.63], [3.71, 3.76, 15.63], [3.71, 0.0, 15.63], [3.71, 1.88, 16.32], [5.17, 7.27, 16.93], [5.17, 3.99, 16.93], [2.26, 7.27, 16.93], [2.26, 3.99, 16.93], [0.0, 1.88, 16.99], [0.0, 5.63, 17.06], [5.44, 1.88, 18.07], [1.99, 1.88, 18.07], [5.7, 5.63, 18.45], [1.72, 5.63, 18.45], [3.71, 1.88, 19.46], [3.71, 5.63, 19.53], [5.97, 0.24, 19.59], [5.97, 3.52, 19.59], [1.46, 0.24, 19.59], [1.46, 3.52, 19.59], [0.0, 5.63, 20.2], [3.71, 3.76, 20.9], [3.71, 0.0, 20.9], [0.0, 3.76, 20.9], [0.0, 0.0, 20.9], [0.0, 1.88, 21.59], [1.46, 7.27, 22.2], [1.46, 3.99, 22.2], [5.97, 7.27, 22.2], [5.97, 3.99, 22.2], [3.71, 1.88, 22.26], [3.71, 5.63, 22.33], [1.77, 1.87, 23.34], [5.66, 1.9, 23.32], [2.02, 5.6, 23.78], [5.42, 5.65, 23.74], [0.01, 1.96, 24.69], [0.01, 5.62, 24.94], [2.21, 0.22, 24.98], [2.53, 3.47, 24.72], [5.19, 0.25, 24.83], [5.23, 3.57, 24.86], [3.73, 5.65, 25.55], [7.24, 3.67, 26.1], [7.23, 0.14, 25.94], [3.75, 3.77, 26.25], [3.63, 7.45, 26.37], [3.73, 1.88, 26.9], [5.35, 7.32, 27.36], [5.34, 3.81, 27.44], [2.38, 7.4, 27.76], [2.09, 3.94, 27.26], [7.43, 1.83, 27.44], [5.51, 1.66, 28.53], [1.91, 2.1, 28.5], [3.77, 2.29, 29.83], [5.96, 3.47, 49.22], [7.35, 5.81, 49.23], [5.81, 5.13, 48.18], [1.57, 5.68, 48.18], [5.45, 7.33, 47.44], [0.02, 1.55, 47.45], [7.35, 5.31, 46.77], [5.45, 3.47, 46.77], [7.16, 7.4, 46.0], [3.81, 7.04, 46.01], [6.44, 1.58, 45.08], [5.48, 6.3, 45.07], [7.33, 4.38, 44.27], [0.82, 7.2, 44.26], [5.61, 5.19, 43.34], [1.61, 5.48, 43.34], [3.59, 5.41, 42.48], [5.55, 7.18, 42.48], [1.83, 7.18, 42.0], [7.3, 5.4, 42.0], [7.24, 7.4, 41.13], [3.81, 7.11, 41.13], [5.51, 0.67, 40.2], [4.58, 5.38, 40.2], [6.44, 3.5, 39.41], [7.37, 6.31, 39.41], [5.66, 5.23, 38.48], [1.66, 5.52, 38.48], [5.44, 7.28, 37.61], [7.4, 1.54, 37.62], [7.41, 5.31, 37.14], [5.45, 3.53, 37.14], [7.18, 7.36, 36.27], [3.75, 7.06, 36.27], [6.4, 1.56, 35.34], [5.47, 6.26, 35.34], [7.33, 4.39, 34.52], [0.86, 7.2, 34.51], [5.6, 5.17, 33.61], [1.63, 5.5, 33.6], [3.61, 5.45, 32.87], [5.51, 7.22, 32.81], [1.82, 7.21, 32.08], [7.28, 5.43, 32.16], [7.13, 7.51, 31.48], [3.88, 7.0, 31.4], [5.51, 0.08, 30.33], [3.93, 5.38, 30.37], [2.24, 7.23, 49.22], [3.63, 2.06, 49.23], [2.1, 1.38, 48.18], [5.29, 1.92, 48.18], [1.73, 3.58, 47.44], [3.73, 5.31, 47.45], [3.63, 1.55, 46.77], [1.74, 7.22, 46.77], [3.44, 3.65, 46.0], [0.09, 3.28, 46.01], [2.72, 5.34, 45.08], [1.77, 2.55, 45.07], [3.61, 0.63, 44.27], [4.53, 3.45, 44.26], [1.9, 1.43, 43.34], [5.33, 1.72, 43.34], [7.31, 1.65, 42.48], [1.84, 3.43, 42.48], [5.54, 3.42, 42.0], [3.58, 1.64, 42.0], [3.52, 3.64, 41.13], [0.09, 3.35, 41.13], [1.8, 4.43, 40.2], [0.86, 1.62, 40.2], [2.72, 7.26, 39.41], [3.66, 2.56, 39.41], [1.95, 1.47, 38.48], [5.38, 1.76, 38.48], [1.72, 3.52, 37.61], [3.69, 5.3, 37.62], [3.69, 1.55, 37.14], [1.73, 7.28, 37.14], [3.47, 3.6, 36.27], [0.04, 3.31, 36.27], [2.65, 5.31, 35.36], [1.76, 2.52, 35.33], [3.61, 0.65, 34.6], [4.58, 3.48, 34.56], [1.94, 1.42, 33.64], [5.27, 1.78, 33.62], [7.32, 1.61, 32.8], [1.78, 3.46, 32.75], [5.54, 3.43, 32.17], [3.57, 1.66, 32.37], [3.39, 3.65, 31.16], [0.15, 3.31, 31.5], [1.57, 3.84, 30.24], [0.16, 1.64, 30.28]], "largest_force_eV_per_A": 0.079}, "notes_on_the_results": {"warnings": ["Gd₃NbO₇'s bare levels, and so the dipole, are those of its partly filled plane, and may be far from a real surface's. So may the line-up, where the crystals hardly bond.", "In the slab of HfO₂, the elements' potentials have shifted from the bulk's by amounts that differ by 0.27 eV, and their mean places its edges."]}, "run_times": ["structure search with the learned potential PET-MAD and D3 (184 atoms): 381 s on 16 vCPUs (Intel Xeon).", "r²SCAN+rVV10 potentials and edges of a bulk crystal in our DFT code (22 atoms): 8 s on 16 vCPUs (AMD EPYC).", "HSE06 band edges of a bulk crystal in our DFT code (22 atoms): 48 s on 60 vCPUs (AMD EPYC).", "r²SCAN+rVV10 potentials and edges of a bulk crystal in our DFT code (24 atoms): 12 s on 16 vCPUs (Intel Xeon).", "HSE06 band edges of a bulk crystal in our DFT code (24 atoms): 25 s on 60 vCPUs (AMD EPYC).", "r²SCAN+rVV10 relaxation of a slab in our DFT code, 3 runs (88 to 184 atoms): 153 to 3,740 s each on 16 vCPUs (AMD EPYC, Intel Xeon).", "r²SCAN+rVV10 single point of a slab in our DFT code, 2 runs (88 to 184 atoms): 113 to 3,218 s each on 16 vCPUs (AMD EPYC, Intel Xeon).", "r²SCAN+rVV10 relaxation of a slab in our DFT code (96 atoms): 71 s on 16 vCPUs (Intel Xeon).", "r²SCAN+rVV10 single point of a slab in our DFT code (96 atoms): 149 s on 16 vCPUs (Intel Xeon)."]}